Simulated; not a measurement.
{"reaction": "NbBr5 + H → NbBr4 + HBr", "what": "Abstraction in the gas: H takes Br from Nb.", "about": "One reaction of two uncharged molecules in the gas. The first is a precursor for atomic layer or chemical vapour deposition, a fragment of one or the product of its earlier exchanges, and the other a co-reactant, etchant, by-product or radical that it may meet. Such reactions run where doses overlap, and are only analogues of those on a surface. The reaction was listed by rule, so the same pair may react faster in another way, and its molecules may never have been made. Each is taken as a monomer, though some, such as BH3 and many of Al's, dimerise. Formulas show which atoms are joined, and no multiple bonds.", "method": {"program": "PySCF 2.15.1, in Gaussian basis sets with density fitting. Elements beyond Kr have scalar-relativistic core potentials, and lighter ones no relativity.", "search": "The learned potential OrbMol-v2 searched each molecule's shapes, conformers and spins. It sought the path from random guesses with the bonds half made, and by drawing the free molecules together, and followed each saddle down on both sides. Isomers of one complex are taken to interconvert freely.", "structures": "The lowest few forms of each molecule and the lowest path's saddles were relaxed in ωB97X-D3(BJ), in def2-TZVP with def2-SVP on C and H. So were that path's intermediates, and the reactants' complex and the deepest one where the potential binds them by over 34 kJ/mol, in one whole spin. That functional also gave the harmonic vibrations (by finite differences), the dipoles, the Mayer bond orders and the Hirshfeld charges, whose free atoms are spherical, spin-restricted Hartree–Fock ones.", "energies": "Single points on those structures in def2-TZVPD, with no counterpoise correction. ωB97M-V is the main method, and each molecule has the spin that is lowest in it. Open shells are unrestricted, and so is a singlet saddle, pair's complex or molecule with a partly filled d shell, where ωB97X-D3(BJ) finds that lower. Those states were tested for stability only in that functional, from which the others start. The d⁰ molecules of Cr, Ru and Os were tested too, unless a doubt says otherwise, but are taken as open shells only where all four functionals prefer that by 8 kJ/mol or more, since exact exchange favours it. Other singlet molecules are restricted and untested. r²SCAN has no exact exchange, and usually puts barriers too low. Spin–orbit coupling is left out, but for the levels of free O, OH and halogen atoms, which are from separate first-order PBE0 runs in our DFT code.", "CCSD(T)": "On restricted Hartree–Fock orbitals with a frozen core, in def2-TZVPP, plus MP2's change on going to def2-QZVPP. It isn't extrapolated to a complete basis. Transition metals' outer s and p shells, and the d shells of Ga to Br and In to I, are correlated in these valence bases with no counterpoise correction, which overbinds their saddles and complexes (by up to 26 kJ/mol, or 39%, in a few tests in MP2).", "thermal_terms": "Ideal gases at 1 bar, of rigid rotors with unscaled harmonic vibrations, each in one conformer. The entropy of modes under about 100 cm⁻¹ is damped by Grimme's formula. All the methods share these terms.", "rates": "Transition-state theory from the free reactants over each saddle, with Eckart's tunnelling. That is in series with their meeting, as hard spheres 5 Å across, and with the products' parting, by detailed balance with such a meeting (or for a single product, with its falling apart at kT/h). They're forward rates, in the limit of high pressure, with any complex in a steady state. An error of 10 kJ/mol changes one eightfold at 300 °C. The shared entropies' error can be tenfold too, and isn't in the spread."}, "known_errors": ["Against measurements on small molecules, ωB97M-V missed three of our five marks. Its reaction enthalpies are off by 7 kJ/mol on average (8%) in 27 cases with no transition metal, which passed, and by 20 (24%) in 14 with one, which missed. Its 16 rates of abstraction are off threefold on average, which passed. Its 12 other rates are off twentyfold, and their changes between like cases by 106%, which missed. The worst are its only two of transition metals: Ti(NMe2)4 with NH3 is ten million times too slow, for no known reason, and Fe(CO)4 with H2, which changes spin, 20,000 times too fast. Its 20 activation energies are off by 7 kJ/mol (42%), which missed. In that order CCSD(T), which lacks that Ti case, is off by 6%, 16%, elevenfold, eightfold and 21%. Four more cases have no calculated rate. Nearly all the rates are of silanes and germanes, and none is of Mo, W, Ru, Rh or Ir, nor of an exchange between centres, a silylation, an addition to an oxo or a transfer of O.", "In 47 random cases with a rate, most of them small, a separate search from other random starts gave one over ten times higher in 1 (2%), by 300,000 times, and over ten times lower in 2.", "DFT refines only the potential's lowest saddle for a stage, unless that fails. "], "molecules": {"NbBr5": {"spin": "singlet", "reacting_bonds": ["Nb–Br 2.45 Å, order 1.16"], "charges_e": ["Nb +0.61"], "dipole_D": 0.01, "symmetry_number": 6}, "H": {"spin": "doublet", "dipole_D": 0.0, "symmetry_number": 1}, "NbBr4": {"spin": "doublet", "charges_e": ["Nb +0.55"], "dipole_D": 0.0, "symmetry_number": 4}, "HBr": {"spin": "singlet", "reacting_bonds": ["H–Br 1.42 Å, order 0.99"], "dipole_D": 0.95, "symmetry_number": 1}}, "reaction_enthalpy_at_298_K_kJ_mol": {"ωB97M-V": -179.3, "PW6B95-D3(BJ)": -151.2, "PBE0-D3(BJ)": -147.5, "r²SCAN-D4": -132.4, "CCSD(T)": -157.5, "range": "46.9 kJ/mol, 31% of their mean size", "signs": "agree"}, "of_which_zero_point_kJ_mol": 13.1, "reaction_entropy_at_298_K_J_mol_K": 55.4, "ωB97M-V_reaction_free_energy_at_1_bar_kJ_mol": {"100 °C": -199.8, "200 °C": -204.6, "300 °C": -209.0, "400 °C": -213.2}, "paths": [{"whole_spin": "doublet", "tries": 264, "path": "The lowest found. A lower one may exist.", "stages": [{"saddle_between": "the reactants' complex and the products' complex, by descents in DFT", "imaginary_mode_cm-1": "643i", "enthalpy_over_the_free_reactants_at_298_K_kJ_mol": {"ωB97M-V": 7.2, "PW6B95-D3(BJ)": -3.5, "PBE0-D3(BJ)": -5.6, "r²SCAN-D4": -16.1, "range": "23.3 kJ/mol, 288% of their mean size", "signs": "differ"}, "of_which_zero_point_kJ_mol": 2.7, "entropy_at_298_K_J_mol_K": -78.0, "parting": ["Nb–Br 2.46 Å, order 1.09"], "forming": ["H–Br 2.29 Å, order 0.10"], "charge_on_the_first_reactants_atoms_e": -0.01, "spin_on_them": 0.26, "structure_Å": "Nb 0.00 0.00 0.00; Br 1.72 1.67 0.19; Br 1.50 -1.66 1.01; Br -0.22 -1.39 -1.95; Br -1.47 1.67 -1.05; Br -1.58 -0.24 1.78; H -3.13 1.62 0.53"}]}], "rates": {"°C": [100, 200, 300, 400], "log10_rate_constant_cm3_per_molecule_and_s": {"ωB97M-V": [-11.4, -11.0, -10.8, -10.6], "PW6B95-D3(BJ)": [-10.0, -9.9, -9.9, -9.8], "PBE0-D3(BJ)": [-9.7, -9.7, -9.7, -9.6], "r²SCAN-D4": [-8.8, -8.9, -8.9, -9.0], "range": [2.6, 2.1, 1.9, 1.6]}, "ωB97M-V_log10_chance_per_collision": [-2.7, -2.4, -2.2, -2.0], "ωB97M-V_limited_at_300_°C_by": "a saddle", "ωB97M-V_tunnelling_factor_at_the_highest_saddle": [1.3, 1.2, 1.1, 1.1]}, "run_times": ["search over shapes, conformers and spins, with the learned potential OrbMol-v2, 3 runs (2 to 6 atoms): 14 to 20 s each on 4 vCPUs (AMD EPYC).", "ωB97X-D3(BJ) relaxations and vibrations, and single points in four functionals, in PySCF (6 atoms): 955 s on 8 vCPUs (AMD EPYC).", "ωB97X-D3(BJ) relaxations and vibrations, and single points in four functionals, in PySCF, 2 runs (1 to 2 atoms): 3 to 10 s each on 4 vCPUs (AMD EPYC).", "ωB97X-D3(BJ) relaxations and vibrations, and single points in four functionals, in PySCF (5 atoms): 1,757 s on 16 vCPUs (AMD EPYC).", "search for a reaction's path, with the learned potential OrbMol-v2, 2 runs (7 atoms): 80 to 123 s each on 16 vCPUs (Intel Xeon).", "ωB97X-D3(BJ) saddle search and vibrations, and single points in four functionals, in PySCF (7 atoms): 5,403 s on 8 vCPUs (AMD EPYC).", "ωB97X-D3(BJ) relaxation of a complex, in PySCF (7 atoms): 1,308 s on 8 vCPUs (AMD EPYC).", "CCSD(T) in a triple-zeta basis, and MP2 in that and a quadruple-zeta one, in PySCF, 2 runs (5 to 6 atoms): 1,318 to 3,024 s each on 32 vCPUs (AMD EPYC, Intel Xeon).", "CCSD(T) in a triple-zeta basis, and MP2 in that and a quadruple-zeta one, in PySCF, 2 runs (1 to 2 atoms): 2 to 6 s each on 4 vCPUs (AMD EPYC)."]}